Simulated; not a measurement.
{"formula": "LiTaO2F2", "space_group": "P2_1/c", "property": "orbital make-up of the electronic states", "method": {"name": "r²SCAN, with Löwdin's projections of the states", "program": "our DFT code", "known_error": "In our tests on 61 crystals, our DFT code and VASP agreed within 0.05 eV on a centre and 1 point on a share nine times in ten, but another choice of orbitals often changes a share by 10 to 60% of itself, and typically moves a centre by 0.1 eV, or by 0.3 for an early metal's d and 0.7 for a metal's p."}, "notes": ["Our DFT code projects the states on free atoms' orbitals, made orthogonal by Löwdin's method, and our own script averages over energy, so counts and shares are approximate.", "A shell's centre is the mean energy of the middle 80% of its filled states, over all its element's atoms, and its marks are the means around their 10% and 90% points. Its count includes its share of the bonds, so a formally empty shell has one too.", "What a shell has below the lowest energy that is counted, as in the 2s bands of N, O and F, is left out, so its count can be short.", "Energies are from the valence-band top, and states are counted down to −12 eV. A shell may have gaps between its marks, so its centre is a mean and needn't be a level. Weight in a distant band can pull a mark far out, and the centre too.", "The shares of the highest filled and the lowest empty state are means over any states that are degenerate with them. Those within 0.3 eV can differ, since a flatter band nearby can outweigh that state.", "The rest of the states lies in shells that aren't named, such as most elements' outer s, or in no orbital, as between the atoms. Most metals' empty p shells aren't projected on, so their neighbours' counts and shares take in part of that weight.", "These states are calculated without spin–orbit coupling, which would split Ta 5d.", "The remaining notes are on the crystal's structure and ground state.", "In a wide-gap oxide of Ti, V, Nb, Ta, Mo or W, the gap in r²SCAN is typically 0 to 15% below the measured edge of absorption, by our tests."], "structure": {"cell": {"a": 7.539, "b": 5.056, "c": 7.286, "beta": 102.2}, "sites": [["Li", "4e", 0.146, 0.2302, 0.3408], ["Ta", "4e", 0.3308, 0.7366, 0.1774], ["O", "4e", 0.3004, 0.6131, 0.9294], ["O", "4e", 0.4465, 0.0739, 0.8001], ["F", "4e", 0.0906, 0.5693, 0.1923], ["F", "4e", 0.1889, 0.0634, 0.0844]], "relaxed_in": "r²SCAN", "starting_structure": "a guess, made by putting other elements into another crystal's structure, and relaxing or resizing it with learned potentials"}, "values": {"filled_shells": {"Ta 5d": {"electrons_per_atom": 2.2, "centre_eV": -3.54, "lower_mark_eV": -4.8, "upper_mark_eV": -1.3}, "O 2p": {"electrons_per_atom": 4.9, "centre_eV": -1.82, "lower_mark_eV": -4.4, "upper_mark_eV": -0.2}, "F 2p": {"electrons_per_atom": 5.6, "centre_eV": -2.97, "lower_mark_eV": -4.5, "upper_mark_eV": -1.6}}, "shares_within_0.3_eV_of_the_valence_band_top_percent": {"O 2p": 91, "F 2p": 6, "Ta 5d": 2, "the rest": 1}, "shares_within_0.3_eV_of_the_conduction_band_bottom_percent": {"Ta 5d": 86, "F 2p": 7, "O 2p": 5, "the rest": 3}, "shares_of_the_highest_filled_state_percent": {"O 2p": 93, "F 2p": 5, "Ta 5d": 1, "the rest": 1}, "shares_of_the_lowest_empty_state_percent": {"Ta 5d": 88, "F 2p": 8, "O 2p": 1, "the rest": 3}}, "ground_state": {"method": "r²SCAN", "program": "our DFT code", "energy_above_hull_meV_per_atom": 7, "magnetic_order": "none"}, "run_times": {"this_property": ["Our DFT code, r²SCAN single point with density of states (24 atoms, 80 k-points, 704-point k-mesh for the density of states): 39 s on 16 vCPUs (Intel Xeon)."]}}